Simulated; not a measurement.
{"material": "Fm-3m NiSi₂(111) on P4₁2₁2 TeO₂(110)", "family": "metals on semiconductors and insulators", "design": {"substrate": "TeO2", "film": "NiSi2", "fit": 1}, "method": "One abrupt interface between two stoichiometric slabs in vacuum, at 0 K, with the film strained to the substrate. Indices are on the axes of each space group's standard setting. Each crystal was relaxed beforehand in r²SCAN+rVV10 in VASP. The learned potential PET-MAD ranked its faces and endings, and with D3 chose the arrangement, and but for magnetic metals and some other magnets set the film's thinning and inner displacements and each slab's far face, which DFT holds as they are. r²SCAN+rVV10 in our DFT code (PAW, 480 eV, dipole correction) relaxed up to 6 Å on each side of the interface, and the same atoms of each slab alone, for up to three pairs of endings. The values are those of the pair with the highest work of separation less the cost of its two cuts, which is the potential's less what the bare slabs gain in DFT. Band edges are those of the unstrained bulk crystals in HSE06, plus any spin–orbit shift from r²SCAN in VASP, lined up by the atoms' potentials in each slab's middle, and followed to the interface along any field there.", "check_against_measurements": {"summary": "The barriers were compared with published measurements on 249 pairs, whatever face was measured and with a pair's two barriers related by its measured gap, and were 0.45 eV off for electrons and 0.53 for holes (root mean square), with the largest misses on wide gaps. Their differences between two substrates under one metal beat predicting none, though for electrons only narrowly without the gaps of over 5 eV, but those between two metals on one substrate didn't: they were 0.44 eV off against 0.38, though 70% of those measured at 0.2 eV or more had the right sign. The works were compared with those of 62 pairs, mostly from liquid drops on ceramics or glass and then raised by 28% (the median by which the solid metals' calculated surface energies exceed their liquids' measured surface tensions), and were 0.76 J/m² too high on average, most of all on nitrides, SiC and diamond, and their differences were worse than predicting none (1.04 against 0.54 J/m²). The dipole is unchecked. Where two metals' barriers were calculated to differ by 0.65 eV or more, the measured difference was typically a third of that, so a ranking of metals is the calculation's, and may not hold in real contacts. The 25 electron barriers that were calculated at 0.6 eV or less, with 1.5 eV or more for holes, were 0.5 eV too low on average. About a fifth of the library was added after this comparison: most of its magnets, ordered alloys and semimetals, every crystal of over 24 atoms, and those with Pr, Nd or a noble gas. Eleven electron barriers with those metals, seven of them Cr's, were then 0.77 eV off, or 0.43 without Cr on BN, which was 2.2 eV too low. Three more were stopped unfinished.", "properties": {"electron barrier": {"bar": "missed, with an error in a change of substrate of 0.63 eV, against a bar of 0.40 and 1.31 for predicting no change", "least_change_taken_as_resolved": "0.65 eV"}, "hole barrier": {"bar": "missed, with an error in a change of substrate of 0.80 eV, against a bar of 0.40 and 1.71 for predicting no change", "least_change_taken_as_resolved": "0.8 eV"}}, "failed": {"a barrier's change between two metals on one substrate": "an error of 0.44 eV, against a bar of 0.40 and 0.38 for predicting no change", "work of separation": "an error in a change of 1.04 J/m², against a bar of 0.45 and 0.54 for predicting no change"}}, "known_limit": "Against measurements of liquid metals on crystals with a gap, this method's works of separation did worse than predicting no change. They are those of ideal, clean faces, and can be many times the measured ones, above all on diamond, SiC and nitrides.", "warnings": ["Nothing tests how far the two crystals would react in time, or whether this interface could be grown. Other faces, endings or oxygen contents can give very different values."], "caution": "Some of these results are doubtful; see the notes after them.", "substrate": {"formula": "TeO2", "space_group": "P4_12_12", "lattice_lengths_A": [4.776, 4.776, 7.6], "face": "(110)", "cells_in_the_ending": 1, "outer_planes_before_relaxing": "Te₂, O₂ at 0.4 Å, O₂ at 1.3 Å, O₂ at 2.0 Å (the cut goes through a plane of Te₄, and leaves it partly filled, with Te₂)", "on_the_relaxed_bare_face": "each element's outermost atom lies at a depth of 0.0 Å for O and 0.4 Å for Te", "hse06_gap_eV": 4.13, "r2scan_rvv10_gap_without_spin_orbit_coupling_eV": 3.46, "spin_orbit_coupling_included": true, "bare_ionisation_energy_eV": 6.12, "bare_electron_affinity_eV": 1.99}, "film": {"formula": "NiSi2", "space_group": "Fm-3m", "lattice_lengths_A": [5.375, 5.375, 5.375], "face": "(111)", "cells_in_the_ending": 1, "outer_planes_before_relaxing": "Si, Ni at 0.8 Å, Si at 1.6 Å", "on_the_relaxed_bare_face": "each element's outermost atom lies at a depth of 0.0 Å for Si and 0.7 Å for Ni", "note": "The lattice lengths are the unstrained crystal's, and the bare levels the strained film's.", "bare_work_function_eV": 4.73}, "fit": "4 cells of NiSi₂(111) on 1 of TeO₂(110), with [1-21] along [1-10], in 51.3 Å² and 120 atoms; the film is strained by +2.6% and +0.0% in the plane and −0.7% along its normal", "values": {"electron_barrier_eV": 1.76, "hole_barrier_eV": 2.36, "work_of_separation_J_per_m2": 0.85, "shortest_distance_across_A": 1.65, "interface_dipole_eV": 0.98}, "standard_errors": {}, "definitions": {"electron_barrier_eV": "The substrate's conduction edge less the Fermi level.", "hole_barrier_eV": "The Fermi level less the substrate's valence edge.", "work_of_separation_J_per_m2": "The energy to part the interface into two relaxed slabs, with the film still strained.", "shortest_distance_across_A": "The shortest distance between an atom of the substrate and one of the film.", "interface_dipole_eV": "How far joining raises the film's levels against the substrate's, from where a common vacuum level puts them."}, "search": ["the learned potential PET-MAD, with D3's dispersion, relaxed 32 placings of 2 pairs of endings, and has a work of separation of 0.99 J/m² for this one", "TeO₂ ends, before relaxing and in one cell of its face, in Te₂, O₂ at 0.4 Å, O₂ at 1.3 Å, O₂ at 2.0 Å (the cut goes through a plane of Te₄, and leaves it partly filled, with Te₂)", "NiSi₂ ends, before relaxing and in one cell of its face, in Si, Ni at 0.8 Å, Si at 1.6 Å"], "other_endings": ["in the same DFT with TeO₂ ending in O, Te₂ at 0.5 Å, O at 0.8 Å, O₂ at 1.7 Å (the cut goes through a plane of TeO₂, and leaves it partly filled, with O), which ranks 0.12 J/m² behind: electron barrier 2.03 eV, hole barrier 2.10 eV, dipole +0.31 eV and work of separation 0.81 J/m², with a bare ionisation energy of 6.51 eV for TeO₂ and Si–O nearest across (its joined cell's furthest atom, of O, moved 0.89 Å)"], "bonding": "shortest distance across 1.65 Å (Si–O, the film's atom first); contacts within 1.17 times their covalent radii and 0.7 Å of both atoms' shortest: Si–O 3.9 per nm² at 1.65–1.66 Å, Si–Te 1.9 per nm² at 2.71 Å", "structure": {"cell_A": [[6.754, 0.0, 0.0], [0.0, 7.6, 0.0], [0.0, 0.0, 48.0]], "symbols": "Te Te O O O O O O O O Te Te Te Te O O O O O O O O Te Te Te Te O O O O O O O O Te Te Te Te O O O O O O O O Te Te Te Te O O O O O O O O Te Te Te Te O O O O O O O O Te Te Si Ni Si Si Ni Si Si Ni Si Si Ni Si Si Ni Si Si Ni Si Si Ni Si Si Ni Si Si Ni Si Si Ni Si Si Ni Si Si Ni Si Si Ni Si Si Ni Si Si Ni Si Si Ni Si", "substrate_atoms": 72, "positions_from_the_learned_potential_A": [[3.28, 1.98, 7.81], [0.07, 0.45, 7.8], [2.22, 0.45, 8.07], [4.8, 1.0, 7.34], [0.13, 1.95, 8.92], [6.41, 6.65, 8.94], [2.91, 5.32, 9.68], [3.73, 2.4, 9.62], [1.33, 3.46, 10.77], [5.44, 4.39, 10.43], [3.36, 4.0, 10.85], [0.11, 2.04, 11.04], [6.61, 5.78, 10.94], [3.36, 7.57, 11.13], [5.36, 7.1, 11.5], [1.27, 0.55, 11.21], [3.7, 1.39, 12.36], [2.87, 6.18, 12.34], [6.36, 5.15, 12.98], [0.43, 2.32, 13.12], [4.71, 3.31, 13.98], [2.04, 4.29, 13.98], [0.0, 3.8, 14.24], [3.53, 1.9, 14.39], [3.22, 5.7, 14.39], [0.0, 0.0, 14.55], [2.04, 7.11, 14.8], [4.71, 0.49, 14.8], [0.41, 1.41, 15.73], [6.35, 6.19, 15.73], [2.97, 5.21, 16.43], [3.78, 2.39, 16.43], [1.34, 3.31, 17.36], [5.42, 4.29, 17.36], [3.38, 3.8, 17.61], [0.15, 1.9, 17.77], [6.6, 5.7, 17.77], [3.38, 0.0, 17.92], [5.42, 7.11, 18.18], [1.34, 0.49, 18.18], [3.78, 1.41, 19.11], [2.97, 6.19, 19.11], [6.35, 5.21, 19.81], [0.41, 2.39, 19.81], [4.71, 3.31, 20.74], [2.04, 4.29, 20.74], [0.0, 3.8, 20.99], [3.53, 1.9, 21.15], [3.22, 5.7, 21.15], [0.0, 0.0, 21.3], [2.04, 7.11, 21.55], [4.71, 0.49, 21.55], [0.4, 1.43, 22.46], [6.29, 6.18, 22.46], [3.09, 5.17, 23.19], [3.9, 2.37, 23.19], [1.45, 3.27, 24.11], [5.55, 4.26, 24.31], [3.48, 3.75, 24.42], [0.25, 1.88, 24.58], [0.02, 5.72, 24.51], [3.53, 0.15, 24.75], [5.59, 7.09, 25.06], [1.47, 0.45, 24.81], [3.94, 1.58, 25.83], [3.12, 6.46, 26.2], [0.29, 5.27, 26.51], [0.57, 2.33, 26.57], [5.44, 3.75, 28.02], [3.23, 4.86, 28.38], [0.6, 3.85, 27.71], [4.2, 6.6, 27.88], [5.8, 0.23, 40.66], [1.29, 0.23, 39.91], [0.14, 2.13, 39.22], [1.29, 0.22, 37.63], [0.15, 2.12, 36.85], [5.76, 0.22, 36.12], [0.15, 2.12, 34.54], [5.76, 0.23, 33.79], [1.27, 0.22, 33.04], [5.74, 0.26, 31.43], [1.23, 0.23, 30.81], [0.13, 2.1, 30.09], [5.8, 4.03, 40.66], [1.29, 4.03, 39.91], [0.14, 5.93, 39.22], [1.29, 4.02, 37.63], [0.15, 5.92, 36.85], [5.76, 4.02, 36.12], [0.14, 5.93, 34.54], [5.75, 4.02, 33.82], [1.26, 4.02, 33.1], [5.7, 4.04, 31.48], [1.11, 4.04, 30.91], [0.13, 5.94, 30.06], [2.43, 2.13, 40.66], [4.66, 2.13, 39.91], [3.52, 4.03, 39.22], [4.67, 2.12, 37.63], [3.53, 4.02, 36.85], [2.39, 2.12, 36.12], [3.52, 4.02, 34.55], [2.39, 2.12, 33.83], [4.59, 2.13, 32.99], [2.35, 2.2, 31.43], [4.54, 2.15, 30.69], [4.35, 3.95, 29.22], [2.43, 5.93, 40.66], [4.66, 5.93, 39.91], [3.52, 0.23, 39.22], [4.67, 5.92, 37.63], [3.53, 0.22, 36.85], [2.39, 5.92, 36.12], [3.53, 0.22, 34.54], [2.39, 5.93, 33.83], [4.6, 5.91, 33.04], [2.38, 5.88, 31.43], [4.65, 5.95, 30.79], [3.4, 0.23, 30.04]], "relaxed_positions_A": [[3.28, 1.98, 7.81], [0.07, 0.45, 7.8], [2.22, 0.45, 8.07], [4.8, 1.0, 7.34], [0.13, 1.95, 8.92], [6.41, 6.65, 8.94], [2.91, 5.32, 9.68], [3.73, 2.4, 9.62], [1.33, 3.46, 10.77], [5.44, 4.39, 10.43], [3.36, 4.0, 10.85], [0.11, 2.04, 11.04], [6.61, 5.78, 10.94], [3.36, 7.57, 11.13], [5.36, 7.1, 11.5], [1.27, 0.55, 11.21], [3.7, 1.39, 12.36], [2.87, 6.18, 12.34], [6.36, 5.15, 12.98], [0.43, 2.32, 13.12], [4.71, 3.31, 13.98], [2.04, 4.29, 13.98], [0.0, 3.8, 14.24], [3.53, 1.9, 14.39], [3.22, 5.7, 14.39], [0.0, 0.0, 14.55], [2.04, 7.11, 14.8], [4.71, 0.49, 14.8], [0.41, 1.41, 15.73], [6.35, 6.19, 15.73], [2.97, 5.21, 16.43], [3.78, 2.39, 16.43], [1.34, 3.31, 17.36], [5.42, 4.29, 17.36], [3.38, 3.8, 17.61], [0.15, 1.9, 17.77], [6.6, 5.7, 17.77], [3.38, 0.0, 17.92], [5.42, 7.11, 18.18], [1.34, 0.49, 18.18], [3.78, 1.41, 19.11], [2.97, 6.19, 19.11], [6.35, 5.21, 19.81], [0.41, 2.39, 19.81], [4.71, 3.31, 20.74], [2.04, 4.29, 20.74], [0.0, 3.8, 20.99], [3.53, 1.9, 21.15], [3.22, 5.7, 21.15], [0.0, 0.0, 21.3], [2.04, 7.11, 21.55], [4.71, 0.49, 21.55], [0.42, 1.38, 22.51], [6.29, 6.14, 22.39], [3.06, 5.21, 23.25], [3.87, 2.36, 23.26], [1.41, 3.3, 24.09], [5.5, 4.27, 24.27], [3.46, 3.79, 24.42], [0.23, 1.89, 24.6], [-0.03, 5.72, 24.45], [3.46, 0.02, 24.69], [5.51, 7.1, 24.87], [1.44, 0.48, 24.91], [3.84, 1.01, 26.24], [3.09, 6.15, 25.93], [0.17, 5.4, 26.44], [0.51, 2.46, 26.56], [5.32, 3.88, 27.94], [3.09, 5.01, 28.34], [0.48, 3.99, 27.66], [3.93, 6.85, 27.66], [5.64, 0.4, 40.7], [1.13, 0.4, 39.95], [-0.02, 2.3, 39.25], [1.13, 0.4, 37.67], [-0.01, 2.3, 36.89], [5.6, 0.4, 36.16], [-0.04, 2.29, 34.57], [5.56, 0.41, 33.81], [1.06, 0.39, 33.05], [5.51, 0.42, 31.44], [1.02, 0.39, 30.82], [-0.08, 2.25, 30.13], [5.64, 4.2, 40.7], [1.13, 4.2, 39.95], [-0.02, 6.1, 39.25], [1.13, 4.2, 37.67], [-0.01, 6.1, 36.89], [5.6, 4.2, 36.16], [-0.05, 6.1, 34.56], [5.55, 4.19, 33.85], [1.05, 4.19, 33.11], [5.48, 4.19, 31.49], [0.91, 4.18, 30.91], [-0.09, 6.11, 30.1], [2.27, 2.3, 40.7], [4.5, 2.3, 39.95], [3.36, 4.2, 39.25], [4.51, 2.3, 37.67], [3.37, 4.2, 36.89], [2.23, 2.3, 36.16], [3.33, 4.19, 34.58], [2.2, 2.28, 33.84], [4.39, 2.31, 32.97], [2.16, 2.35, 31.43], [4.34, 2.32, 30.65], [4.22, 4.12, 29.15], [2.27, 6.1, 40.7], [4.5, 6.1, 39.95], [3.36, 0.4, 39.25], [4.51, 6.1, 37.67], [3.37, 0.4, 36.89], [2.23, 6.1, 36.16], [3.34, 0.39, 34.58], [2.2, 6.1, 33.85], [4.41, 6.09, 33.05], [2.19, 6.03, 31.42], [4.45, 6.11, 30.79], [3.21, 0.38, 30.02]], "largest_force_eV_per_A": 0.149}, "notes_on_the_results": {"warnings": ["TeO₂'s bare levels, and so the dipole, are those of its partly filled plane, and may be far from a real surface's. So may the line-up, where the crystals hardly bond.", "The joined cell has rearranged, moving an atom of O in TeO₂ by 1.5 Å and an atom of Si in NiSi₂ by 1.2 Å, and another search could end elsewhere.", "The crystals have begun to react or mix, and the values include that. These atoms have lost at least half of their shortest bonds to their own crystal, and are bonded to the other: 1 O of TeO₂ (from Te to Si)."]}, "run_times": ["structure search with the learned potential PET-MAD and D3 (120 atoms): 439 s on 16 vCPUs (AMD EPYC).", "r²SCAN+rVV10 potentials and edges of a bulk crystal in our DFT code (12 atoms): 5 s on 16 vCPUs (AMD EPYC).", "HSE06 band edges of a bulk crystal in our DFT code (12 atoms): 10 s on 16 vCPUs (AMD EPYC).", "r²SCAN+rVV10 relaxation of a slab in our DFT code, 5 runs (48 to 120 atoms): 47 to 947 s each on 16 vCPUs (AMD EPYC).", "r²SCAN+rVV10 single point of a slab in our DFT code, 5 runs (48 to 120 atoms): 48 to 186 s each on 16 vCPUs (AMD EPYC)."]}